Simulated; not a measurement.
{"formula": "CaInNbO5", "space_group": "C2/c", "property": "elastic stiffness", "method": {"name": "r²SCAN, from the stresses under small strains with the atoms relaxed, at 0 K", "program": "dft", "known_error": "In our tests of r²SCAN on semiconductors and insulators without moments, the bulk modulus was typically 6% from the measured one (167 crystals), and the shear modulus 4%, mostly too high (57)."}, "notes": ["The remaining notes are on the crystal's structure and ground state.", "In a wide-gap oxide of Ti, V, Nb, Ta, Mo or W, the gap in r²SCAN is typically 0 to 15% below the measured edge of absorption, by our tests."], "caution": "Some of these results are doubtful; see the notes after them.", "structure": {"cell": {"a": 7.721, "b": 9.15, "c": 7.783, "beta": 118.81}, "sites": [["Ca", "4e", 0, 0.3047, 0.25], ["In", "4e", 0, 0.663, 0.25], ["Nb", "4a", 0, 0, 0], ["O", "4e", 0, 0.0415, 0.25], ["O", "8f", 0.0144, 0.2178, 0.5366], ["O", "8f", 0.2092, 0.498, 0.8632]], "relaxed_in": "r²SCAN", "starting_structure": "a guess, made by putting other elements into a known structure and scaling its cell"}, "values": {"bulk_modulus_GPa": null, "shear_modulus_GPa": null, "young_modulus_GPa": null, "poisson_ratio": null, "elastically_stable": null, "elastic_constants_GPa": null, "density_g_per_cm3": 4.52}, "ground_state": {"method": "r²SCAN", "program": "dft", "energy_above_hull_meV_per_atom": 144, "magnetic_order": "none"}, "notes_on_the_results": {"notes": ["A strain of about 1% moves atoms by up to 0.50 Å, and that cell ends about 28 meV per atom below the relaxed crystal. So the crystal is unstable, or only a small barrier keeps it from a lower structure, and there are no reliable elastic constants. Atoms of the site O2, counting that element's sites in the structure's order, move furthest, one of them roughly along [201], under the strain ε₂ = −1%, ε₄ = +1.5% (x along a and y in the plane of a and b).", "A linear fit to the stresses all the same gives, in GPa, C₁₁ = 146, C₁₂ = 84.4, C₁₃ = 120, C₂₂ = 172, C₂₃ = 101, C₃₃ = 227, C₄₄ = −7.2, C₅₅ = 68.3, C₆₆ = −22.4, C₁₅ = 16.9, C₂₅ = −16.5, C₃₅ = −47.7, C₄₆ = −50.7 (atoms relaxed under strains of about 1%, x along a and y in the plane of a and b). By those the crystal would be mechanically unstable, but such a fit can't show that it is. These numbers may be far off, and don't count as results.", "That fit includes the lower structure's stress, so its numbers aren't this crystal's.", "The remaining notes are on the crystal's structure and ground state.", "The crystal's relaxation moved far from the starting structure."]}, "run_times": {"this_property": ["r²SCAN relaxation in a fixed cell for the elastic constants, 8 runs (16 atoms, 100 k-points): from 12 s (4 steps) to 37 s (9 steps) on 16 vCPUs (AMD EPYC), summing to 3.0 min."]}}